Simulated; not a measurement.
{"material": "P4mm BaTiO₃(100) on C2/c Ba₂ZnO₃(001)", "family": "junctions of semiconductors and insulators", "design": {"substrate": "Ba2ZnO3", "film": "BaTiO3", "fit": 1}, "method": "One abrupt interface between two stoichiometric slabs in vacuum, at 0 K, with the film strained to the substrate. Indices are on the axes of each space group's standard setting. Each crystal was relaxed beforehand in r²SCAN+rVV10 in VASP. The learned potential PET-MAD ranked its faces and endings, and with D3 chose the arrangement, and but for magnetic metals and some other magnets set the film's thinning and inner displacements and each slab's far face, which DFT holds as they are. r²SCAN+rVV10 in our DFT code (PAW, 480 eV, dipole correction) relaxed up to 6 Å on each side of the interface, and the same atoms of each slab alone, for up to three pairs of endings. The values are those of the pair with the highest work of separation less the cost of its two cuts, which is the potential's less what the bare slabs gain in DFT. Band edges are those of the unstrained bulk crystals in HSE06, plus any spin–orbit shift from r²SCAN in VASP, lined up by the atoms' potentials in each slab's middle, and followed to the interface along any field there.", "check_against_measurements": {"summary": "The valence offsets were compared with published measurements on 103 pairs, whatever face was measured, and the conduction offsets on 40, many of them derived from measured gaps. They were 0.91 and 0.93 eV off (root mean square). Half of the valence offsets were within 0.38 eV, but 19 missed by over 1 eV, and the worst by 3.9 eV. Sorted afterwards, those with a face that is said to be made neutral by a partly filled plane, or with a warning of a field, did no better than predicting no change, and those with a gap of over 6 eV were about 1.2 eV off. The work and the dipole are unchecked. About a fifth of the library was added after this comparison: most of its magnets, ordered alloys and semimetals, every crystal of over 24 atoms, and those with Pr, Nd or a noble gas.", "properties": {"valence offset": {"bar": "missed, with a mean error in a change of 0.92 eV, against a bar of 0.35 and 1.76 for predicting no change", "least_change_taken_as_resolved": "0.95 eV"}, "conduction offset": {"bar": "missed, with a mean error in a change of 0.70 eV, against a bar of 0.35 and 1.42 for predicting no change", "least_change_taken_as_resolved": "0.95 eV"}}}, "known_limit": "Our DFT code often warns that a k-mesh, which is shifted off Γ, lacks the crystal's symmetry. For 107 bulk crystals with that warning, the HSE06 gaps were within 0.1 eV of VASP's. Its effect on the slabs is untested.", "warnings": ["Nothing tests how far the two crystals would react in time, or whether this interface could be grown. Other faces, endings or oxygen contents can give very different values."], "caution": "Some of these results are doubtful; see the notes after them.", "substrate": {"formula": "Ba2ZnO3", "space_group": "C2/c", "lattice_lengths_A": [5.803, 11.328, 12.557], "face": "(001)", "cells_in_the_ending": 1, "outer_planes_before_relaxing": "O, Ba at 0.5 Å, BaO at 1.4 Å, Zn at 1.6 Å", "on_the_relaxed_bare_face": "each element's outermost atom lies at a depth of 0.0 Å for O, 0.3 Å for Ba and 1.3 Å for Zn", "hse06_gap_eV": 4.47, "r2scan_rvv10_gap_without_spin_orbit_coupling_eV": 3.44, "spin_orbit_coupling_included": true, "bare_ionisation_energy_eV": 5.2, "bare_electron_affinity_eV": 0.73}, "film": {"formula": "BaTiO3", "space_group": "P4mm", "lattice_lengths_A": [3.976, 3.976, 4.038], "face": "(100)", "cells_in_the_ending": 1, "outer_planes_before_relaxing": "TiO₂, BaO at 2.0 Å", "on_the_relaxed_bare_face": "each element's outermost atom lies at a depth of 0.0 Å for O, 0.1 Å for Ti and 1.9 Å for Ba", "note": "The lattice lengths are the unstrained crystal's, and the bare levels the strained film's.", "hse06_gap_eV": 3.28, "r2scan_rvv10_gap_without_spin_orbit_coupling_eV": 2.21, "spin_orbit_coupling_included": true, "bare_ionisation_energy_eV": 7.24, "bare_electron_affinity_eV": 3.96}, "fit": "4 cells of BaTiO₃(100) on 2 of Ba₂ZnO₃(001), with [011] along [100], in 65.7 Å² and 172 atoms; the film is strained by +2.6% and −0.3% in the plane and −0.3% along its normal", "values": {"valence_offset_eV": -0.52, "conduction_offset_eV": -1.71, "work_of_separation_J_per_m2": 1.74, "shortest_distance_across_A": 1.84, "interface_dipole_eV": 1.51, "alignment": "staggered (type II), with the lower conduction edge in BaTiO₃ and the higher valence edge in Ba₂ZnO₃"}, "standard_errors": {"valence_offset_eV": 0.05, "conduction_offset_eV": 0.05, "interface_dipole_eV": 0.05}, "definitions": {"valence_offset_eV": "The film's valence edge less the substrate's.", "conduction_offset_eV": "The film's conduction edge less the substrate's.", "work_of_separation_J_per_m2": "The energy to part the interface into two relaxed slabs, with the film still strained.", "shortest_distance_across_A": "The shortest distance between an atom of the substrate and one of the film.", "interface_dipole_eV": "How far joining raises the film's levels against the substrate's, from where a common vacuum level puts them.", "standard_errors": "Rough allowances for tied endings, a field in a slab, charge in r²SCAN's bands or a semimetal's gap on the k-mesh. They aren't statistical, and leave out the method's own error."}, "search": ["the learned potential PET-MAD, with D3's dispersion, relaxed 64 placings of 2 pairs of endings, and has a work of separation of 1.78 J/m² for this one", "Ba₂ZnO₃ ends, before relaxing and in one cell of its face, in O, Ba at 0.5 Å, BaO at 1.4 Å, Zn at 1.6 Å", "BaTiO₃ ends, before relaxing and in one cell of its face, in TiO₂, BaO at 2.0 Å"], "other_endings": ["in the same DFT with BaTiO₃ ending in BaO, TiO₂ at 2.0 Å, which ranks 1.18 J/m² behind: valence offset +0.90 eV, conduction offset −0.28 eV, dipole −0.49 eV and work of separation 0.56 J/m², with a bare ionisation energy of 3.81 eV for BaTiO₃ and Ba–O nearest across (its joined cell's furthest atom, of O, moved 0.57 Å; less sure, for a field in a slab)"], "bonding": "shortest distance across 1.84 Å (Ti–O, the film's atom first); contacts within 1.17 times their covalent radii and 0.7 Å of both atoms' shortest: Ti–O 4.6 per nm² at 1.84–1.94 Å, O–Ba 19.8 per nm² at 2.62–3.23 Å", "structure": {"cell_A": [[5.803, 0.0, 0.0], [0.0, 11.328, 0.0], [0.0, 0.0, 50.4]], "symbols": "O Ba O Ba Zn O O Zn Ba O Ba O O Ba O Ba Zn O O Zn Ba O Ba O O Ba O Ba Zn O O Zn Ba O Ba O O Ba O Ba Zn O O Zn Ba O Ba O O Ba O Ba Zn O O Zn Ba O Ba O O Ba O Ba Zn O O Zn Ba O Ba O Ba O Ti O O Ba O Ti O O Ba O Ti O O Ba O Ti O O Ba O Ti O O Ba O Ti O O Ba O Ti O O Ba O Ti O O Ba O Ti O O Ba O Ti O O Ba O Ti O O Ba O Ti O O Ba O Ti O O Ba O Ti O O Ba O Ti O O Ba O Ti O O Ba O Ti O O Ba O Ti O O Ba O Ti O O Ba O Ti O O", "substrate_atoms": 72, "positions_from_the_learned_potential_A": [[0.7, 4.36, 6.62], [3.18, 4.28, 6.94], [2.92, 1.95, 7.79], [0.33, 2.32, 8.0], [3.25, 0.02, 7.95], [4.91, 11.28, 9.08], [4.86, 4.57, 9.11], [0.7, 11.31, 10.2], [3.59, 2.31, 10.38], [0.96, 1.92, 10.6], [0.69, 4.48, 11.31], [3.44, 4.55, 11.84], [3.75, 1.12, 12.7], [0.7, 1.18, 13.22], [0.4, 3.73, 13.94], [3.6, 3.34, 14.19], [0.69, 5.64, 14.32], [2.33, 5.63, 15.41], [2.33, 1.08, 15.41], [3.97, 5.64, 16.49], [1.06, 3.34, 16.62], [4.26, 3.73, 16.87], [3.96, 1.18, 17.6], [0.92, 1.12, 18.11], [1.23, 4.55, 18.97], [3.93, 4.48, 19.49], [3.84, 1.91, 20.38], [0.87, 2.29, 20.48], [4.13, 0.0, 20.58], [5.69, 10.79, 21.66], [5.58, 4.64, 21.66], [1.53, 11.07, 22.63], [3.66, 1.76, 23.31], [1.21, 1.61, 23.09], [0.49, 3.94, 24.04], [3.19, 4.2, 24.03], [3.61, 10.02, 6.62], [0.28, 9.94, 6.94], [0.01, 7.61, 7.79], [3.23, 7.99, 8.0], [0.35, 5.69, 7.95], [2.01, 5.61, 9.08], [1.96, 10.24, 9.11], [3.6, 5.65, 10.2], [0.68, 7.97, 10.38], [3.86, 7.58, 10.6], [3.59, 10.14, 11.31], [0.54, 10.21, 11.84], [0.85, 6.78, 12.7], [3.6, 6.84, 13.22], [3.3, 9.39, 13.94], [0.7, 9.0, 14.19], [3.59, 11.31, 14.32], [5.23, 11.3, 15.41], [5.23, 6.74, 15.41], [1.07, 11.31, 16.49], [3.96, 9.0, 16.62], [1.36, 9.39, 16.87], [1.06, 6.84, 17.6], [3.82, 6.78, 18.11], [4.13, 10.21, 18.97], [1.2, 10.05, 19.5], [0.72, 7.57, 20.09], [4.05, 8.06, 20.44], [1.07, 5.75, 20.61], [2.79, 5.99, 21.56], [2.91, 10.27, 21.63], [4.15, 5.39, 22.72], [2.0, 7.19, 23.82], [5.09, 6.83, 23.96], [4.94, 9.76, 23.9], [2.08, 9.72, 24.1], [2.65, 1.37, 43.72], [5.54, 1.26, 43.78], [5.55, 1.42, 41.9], [1.15, 2.69, 41.88], [4.12, 2.7, 41.88], [2.65, 1.36, 39.86], [5.54, 1.27, 39.86], [5.55, 1.46, 37.91], [1.14, 2.65, 37.9], [4.13, 2.67, 37.9], [2.65, 1.37, 35.93], [5.54, 1.27, 35.92], [5.55, 1.46, 33.95], [1.14, 2.65, 33.94], [4.13, 2.67, 33.94], [2.65, 1.37, 31.96], [5.54, 1.27, 31.96], [5.62, 1.44, 30.08], [1.2, 2.64, 29.99], [4.2, 2.66, 30.0], [2.83, 1.34, 28.03], [5.61, 1.3, 28.02], [0.09, 1.46, 26.25], [1.49, 2.59, 26.08], [4.5, 2.56, 25.77], [2.65, 7.03, 43.72], [5.54, 6.93, 43.78], [5.55, 7.08, 41.9], [1.15, 8.36, 41.88], [4.12, 8.36, 41.88], [2.65, 7.03, 39.86], [5.54, 6.93, 39.86], [5.55, 7.12, 37.91], [1.14, 8.32, 37.9], [4.13, 8.33, 37.9], [2.65, 7.03, 35.93], [5.54, 6.93, 35.92], [5.55, 7.12, 33.95], [1.14, 8.32, 33.94], [4.13, 8.33, 33.94], [2.65, 7.03, 31.96], [5.54, 6.93, 31.96], [5.45, 7.13, 29.96], [1.09, 8.36, 29.98], [4.05, 8.34, 29.97], [2.46, 7.04, 27.98], [5.43, 6.97, 28.03], [5.13, 7.12, 25.89], [0.76, 8.26, 25.94], [3.72, 8.27, 25.92], [5.55, 9.86, 43.72], [2.64, 9.76, 43.78], [2.64, 9.92, 41.9], [4.06, 11.19, 41.88], [1.22, 11.19, 41.88], [5.55, 9.86, 39.86], [2.64, 9.76, 39.86], [2.65, 9.95, 37.91], [4.05, 11.15, 37.9], [1.23, 11.16, 37.9], [5.55, 9.86, 35.93], [2.63, 9.76, 35.92], [2.65, 9.95, 33.95], [4.05, 11.15, 33.94], [1.23, 11.16, 33.94], [5.55, 9.86, 31.96], [2.63, 9.76, 31.96], [2.57, 9.92, 29.97], [4.0, 11.14, 29.95], [1.18, 11.18, 30.0], [5.4, 9.81, 27.99], [2.45, 9.79, 27.97], [2.34, 9.98, 25.91], [3.71, 11.13, 25.82], [0.79, 11.1, 25.93], [5.55, 4.2, 43.72], [2.64, 4.1, 43.78], [2.64, 4.25, 41.9], [4.06, 5.53, 41.88], [1.22, 5.53, 41.88], [5.55, 4.2, 39.86], [2.64, 4.1, 39.86], [2.65, 4.29, 37.91], [4.05, 5.48, 37.9], [1.23, 5.5, 37.9], [5.55, 4.2, 35.93], [2.63, 4.1, 35.92], [2.65, 4.29, 33.95], [4.05, 5.48, 33.94], [1.23, 5.5, 33.94], [5.55, 4.2, 31.96], [2.63, 4.1, 31.96], [2.73, 4.28, 29.98], [4.11, 5.5, 30.01], [1.31, 5.47, 29.93], [5.71, 4.24, 28.05], [2.85, 4.04, 28.01], [2.97, 4.24, 25.98], [4.37, 5.39, 26.16], [1.59, 5.4, 25.91]], "relaxed_positions_A": [[0.7, 4.36, 6.62], [3.18, 4.28, 6.94], [2.92, 1.95, 7.79], [0.33, 2.32, 8.0], [3.25, 0.02, 7.95], [4.91, 11.28, 9.08], [4.86, 4.57, 9.11], [0.7, 11.31, 10.2], [3.59, 2.31, 10.38], [0.96, 1.92, 10.6], [0.69, 4.48, 11.31], [3.44, 4.55, 11.84], [3.75, 1.12, 12.7], [0.7, 1.18, 13.22], [0.4, 3.73, 13.94], [3.6, 3.34, 14.19], [0.69, 5.64, 14.32], [2.33, 5.63, 15.41], [2.33, 1.08, 15.41], [3.97, 5.64, 16.49], [1.06, 3.34, 16.62], [4.26, 3.73, 16.87], [3.96, 1.18, 17.6], [0.92, 1.12, 18.11], [1.23, 4.55, 18.97], [3.92, 4.49, 19.47], [3.83, 1.92, 20.4], [0.87, 2.3, 20.47], [4.14, 0.01, 20.57], [5.71, 10.8, 21.65], [5.59, 4.62, 21.66], [1.54, 11.08, 22.63], [3.66, 1.77, 23.27], [1.19, 1.62, 23.1], [0.46, 3.94, 24.04], [3.16, 4.22, 24.02], [3.61, 10.02, 6.62], [0.28, 9.94, 6.94], [0.01, 7.61, 7.79], [3.23, 7.99, 8.0], [0.35, 5.69, 7.95], [2.01, 5.61, 9.08], [1.96, 10.24, 9.11], [3.6, 5.65, 10.2], [0.68, 7.97, 10.38], [3.86, 7.58, 10.6], [3.59, 10.14, 11.31], [0.54, 10.21, 11.84], [0.85, 6.78, 12.7], [3.6, 6.84, 13.22], [3.3, 9.39, 13.94], [0.7, 9.0, 14.19], [3.59, 11.31, 14.32], [5.23, 11.3, 15.41], [5.23, 6.74, 15.41], [1.07, 11.31, 16.49], [3.96, 9.0, 16.62], [1.36, 9.39, 16.87], [1.06, 6.84, 17.6], [3.82, 6.78, 18.11], [4.13, 10.21, 18.97], [1.21, 10.06, 19.49], [0.71, 7.58, 20.1], [4.04, 8.05, 20.43], [1.06, 5.75, 20.61], [2.79, 6.01, 21.56], [2.95, 10.29, 21.67], [4.16, 5.4, 22.69], [2.0, 7.18, 23.82], [5.09, 6.82, 23.97], [4.91, 9.73, 23.84], [2.07, 9.71, 24.09], [2.65, 1.36, 43.72], [5.54, 1.25, 43.78], [5.55, 1.41, 41.9], [1.15, 2.68, 41.88], [4.12, 2.69, 41.88], [2.65, 1.35, 39.86], [5.54, 1.26, 39.87], [5.55, 1.45, 37.91], [1.14, 2.64, 37.91], [4.13, 2.65, 37.91], [2.65, 1.36, 35.93], [5.54, 1.26, 35.92], [5.55, 1.45, 33.95], [1.14, 2.64, 33.94], [4.13, 2.65, 33.94], [2.65, 1.36, 31.96], [5.54, 1.26, 31.96], [5.62, 1.43, 30.06], [1.2, 2.63, 29.99], [4.2, 2.65, 30.0], [2.82, 1.33, 28.02], [5.61, 1.29, 28.02], [0.08, 1.46, 26.24], [1.48, 2.59, 26.08], [4.49, 2.56, 25.76], [2.65, 7.02, 43.72], [5.54, 6.92, 43.78], [5.55, 7.07, 41.9], [1.15, 8.35, 41.88], [4.12, 8.35, 41.88], [2.65, 7.02, 39.86], [5.54, 6.92, 39.87], [5.55, 7.11, 37.91], [1.14, 8.31, 37.91], [4.13, 8.32, 37.91], [2.65, 7.02, 35.93], [5.54, 6.92, 35.92], [5.55, 7.11, 33.95], [1.14, 8.31, 33.94], [4.13, 8.32, 33.94], [2.65, 7.02, 31.96], [5.54, 6.92, 31.96], [5.45, 7.12, 29.95], [1.09, 8.35, 29.98], [4.05, 8.34, 29.97], [2.47, 7.02, 27.97], [5.43, 6.97, 28.04], [5.14, 7.12, 25.88], [0.77, 8.26, 25.95], [3.72, 8.27, 25.92], [5.55, 9.85, 43.72], [2.64, 9.75, 43.78], [2.64, 9.91, 41.9], [4.06, 11.18, 41.88], [1.22, 11.18, 41.88], [5.55, 9.85, 39.86], [2.64, 9.75, 39.87], [2.65, 9.94, 37.91], [4.05, 11.14, 37.91], [1.23, 11.15, 37.91], [5.55, 9.85, 35.93], [2.63, 9.75, 35.92], [2.65, 9.94, 33.95], [4.05, 11.14, 33.94], [1.23, 11.15, 33.94], [5.55, 9.85, 31.96], [2.63, 9.75, 31.96], [2.57, 9.92, 29.95], [4.0, 11.13, 29.95], [1.17, 11.18, 30.0], [5.39, 9.8, 27.97], [2.45, 9.79, 27.98], [2.34, 9.96, 25.89], [3.73, 11.1, 25.8], [0.81, 11.1, 25.94], [5.55, 4.19, 43.72], [2.64, 4.09, 43.78], [2.64, 4.24, 41.9], [4.06, 5.52, 41.88], [1.22, 5.52, 41.88], [5.55, 4.19, 39.86], [2.64, 4.09, 39.87], [2.65, 4.28, 37.91], [4.05, 5.47, 37.91], [1.23, 5.49, 37.91], [5.55, 4.19, 35.93], [2.63, 4.09, 35.92], [2.65, 4.28, 33.95], [4.05, 5.47, 33.94], [1.23, 5.49, 33.94], [5.55, 4.19, 31.96], [2.63, 4.09, 31.96], [2.73, 4.27, 29.96], [4.11, 5.5, 30.02], [1.31, 5.47, 29.94], [5.71, 4.23, 28.05], [2.84, 4.04, 28.02], [2.97, 4.23, 25.96], [4.35, 5.4, 26.17], [1.58, 5.4, 25.91]], "largest_force_eV_per_A": 0.041}, "notes_on_the_results": {"warnings": ["The slab of BaTiO₃ carries a field, by which its levels are put 0.35 eV higher at the interface than in its middle. The values are less sure for that.", "In the slab of BaTiO₃, the elements' potentials have shifted from the bulk's by amounts that differ by 0.26 eV, and their mean places its edges.", "The joined cell has rearranged, moving an atom of Ba in Ba₂ZnO₃ by 1.3 Å, and another search could end elsewhere."]}, "run_times": ["structure search with the learned potential PET-MAD and D3 (172 atoms): 645 s on 16 vCPUs (AMD EPYC).", "r²SCAN+rVV10 potentials and edges of a bulk crystal in our DFT code, 2 runs (5 to 24 atoms): 7 to 14 s each on 16 vCPUs (AMD EPYC, Intel Xeon).", "HSE06 band edges of a bulk crystal in our DFT code (24 atoms): 9 s on 60 vCPUs (AMD EPYC).", "HSE06 band edges of a bulk crystal in our DFT code (5 atoms): 14 s on 16 vCPUs (Intel Xeon).", "r²SCAN+rVV10 relaxation of a slab in our DFT code, 5 runs (72 to 172 atoms): 53 to 836 s each on 16 vCPUs (AMD EPYC).", "r²SCAN+rVV10 single point of a slab in our DFT code, 5 runs (72 to 172 atoms): 23 to 193 s each on 16 vCPUs (AMD EPYC, Intel Xeon)."]}